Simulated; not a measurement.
{"subject": "Segregation of P to the Σ3 (112)[1-10] symmetric tilt boundary of Ir (fcc)", "series": ["Guests at the Σ3 (112)[1-10] symmetric tilt boundary of Ir (fcc), in which the guest changes", "P at the grain boundaries of Ir (fcc), in which the boundary changes", "P at the Σ3 (112)[1-10] symmetric tilt boundary of fcc metals, in which the host changes"], "method": "Plane-wave PAW r²SCAN, at a cutoff of 570 eV, with no spin–orbit coupling, zero-point energy or entropy. The periodic cell has 128 sites and one guest for every 0.72 nm² of the boundary, 8.6 Å from its images. Its size is fixed, and its second boundary, whose atoms are held, is 12.8 Å away. The learned potential PET-MAD proposed forms at the boundary from 53 starts. r²SCAN relaxed 6 of those forms, mostly the likeliest to be lowest. The perfect crystal, in a cell of 108 sites, was searched likewise. The starts had the guest both on sites and in holes, and an atom that it replaces goes to the perfect crystal. A guest beside a vacancy wasn't tried, and a large one may lie lower there. Relaxations ran to 0.015 eV/Å, looser than the program's default, on 5 k-points with a Gaussian smearing of 0.25 eV. Each energy is a single point on 31 k-points, at a smearing of 0.15 eV, with a search for lower electronic states, extrapolated to no smearing. In those the program solves a few k-points and interpolates to the rest, which isn't its default, and the search's trials take a coarser mesh. The other cells' meshes are about as dense. The other methods are such single points on r²SCAN's lowest structures, scaled to their own volume of Ir: PBEsol (330 eV, lengths × 0.9959) and RPBE (330 eV, lengths × 1.011). Neighbours are an element's atoms up to 1.25 times as far as its nearest. A segregation energy is a form's energy less that of the guest's lowest form in the perfect crystal, so a negative one means that the boundary binds it. Whether the guest would dissolve or precipitate isn't tested.", "known_errors": "In our tests on 14 cases in metals, twice the area moved the lowest segregation energy by 0.04 eV on average (6% of the mean size, and at most 0.20 eV), and the change in the work of separation by 0.05 eV on average (5% of the mean size, and at most 0.39 eV). Harder searches on other potentials found a form over 0.05 eV lower, in the bulk or at the boundary, in none of 40 random cases, and on the faces in 1 of 40.", "lab_check": "This sort missed its lab check, of segregation energies in metals. Differences between guests' enthalpies in one metal were off by 0.43 eV, or 139% of their measured size. The median of three of our higher-energy boundaries stood for a polycrystal. Ours is the lowest site's energy at 0 K, while a measurement is made hot, and averages over many sites.", "clean_boundary": {"method": "r²SCAN", "crystal": "fcc", "sigma": 3, "disorientation_deg": 60.0, "energy_J_m2": 0.97, "excess_volume_A": 0.23, "work_of_separation_J_m2": 4.98, "roomiest_hole_radius_A": 2.07, "roomiest_hole_radius_in_the_bulk_A": 1.92, "repeat_in_coincidence_cells": 1, "found_by": "A search of 2,336 trials on interatomic potentials, ranked by the learned PET-MAD, varied the grains' slide, the boundary's number of atoms and its repeat, at the crystal's composition. r²SCAN relaxed the lowest candidates, and this is the lowest of those that ended soundly, or the simplest that ties with it."}, "in_the_perfect_crystal": [{"form": "in place of Ir", "r²SCAN": {"site_without_the_guest": {"neighbours": "12 Ir at a mean 2.72 Å", "Voronoi_volume_A3": 14.2}, "guest_off_that_site_A": 0.43, "guest_to_neighbours_A": {"Ir": [2.42, 2.43, 2.44, 2.45, 2.72, 2.74, 2.75, 2.76]}, "guest_Voronoi_volume_A3": 14.0, "largest_move_of_the_host_A": 0.03, "guest_Bader_charge_e": 0.17}}, {"form": "interstitial", "r²SCAN": {"nearest_site_of_the_clean_cell_A": 1.92, "guest_to_neighbours_A": {"Ir": [2.18, 2.18, 2.18, 2.18, 2.18, 2.18]}, "guest_Voronoi_volume_A3": 10.3, "largest_move_of_the_host_A": 0.26, "guest_Bader_charge_e": 0.82, "above_the_lowest_eV": 1.87}}], "at_the_boundary": [{"form": "interstitial, 0.5 Å from the plane", "such_places_per_nm2": 11.05, "r²SCAN": {"nearest_site_of_the_clean_cell_A": 1.98, "guest_to_neighbours_A": {"Ir": [2.2, 2.22, 2.22, 2.33, 2.33, 2.4, 2.4]}, "guest_Voronoi_volume_A3": 10.8, "largest_move_of_the_host_A": 0.22, "guest_Bader_charge_e": 0.43, "segregation_energy_eV": -1.37}}, {"form": "off its site, 0.8 Å from the plane, with one Ir site (the roomiest) left empty 1.6 Å away", "such_places_per_nm2": 11.05, "r²SCAN": {"site_without_the_guest": {"neighbours": "11 Ir at a mean 2.73 Å", "Voronoi_volume_A3": 15.3}, "guest_off_that_site_A": 1.56, "guest_to_neighbours_A": {"Ir": [2.22, 2.24, 2.25, 2.35, 2.71, 2.71, 2.74]}, "guest_Voronoi_volume_A3": 14.7, "largest_move_of_the_host_A": 0.13, "guest_Bader_charge_e": 0.38, "segregation_energy_eV": -1.13}}, {"form": "in place of Ir, 0.5 Å from the plane", "such_places_per_nm2": 11.05, "r²SCAN": {"site_without_the_guest": {"neighbours": "10 Ir at a mean 2.69 Å", "Voronoi_volume_A3": 15.2}, "guest_off_that_site_A": 0.45, "guest_to_neighbours_A": {"Ir": [2.3, 2.42, 2.42, 2.63, 2.64, 2.82, 2.82]}, "guest_Voronoi_volume_A3": 15.0, "largest_move_of_the_host_A": 0.11, "guest_Bader_charge_e": 0.19, "segregation_energy_eV": -1.04}}, {"form": "in place of Ir, 1.4 Å from the plane", "such_places_per_nm2": 11.05, "r²SCAN": {"site_without_the_guest": {"neighbours": "11 Ir at a mean 2.68 Å", "Voronoi_volume_A3": 14.3}, "guest_to_neighbours_A": {"Ir": [2.44, 2.45, 2.46, 2.47, 2.63, 2.63, 2.83, 2.83, 2.83, 2.84, 2.93]}, "guest_Voronoi_volume_A3": 13.7, "largest_move_of_the_host_A": 0.1, "guest_Bader_charge_e": 0.12, "segregation_energy_eV": -0.81}}, {"form": "in place of Ir, 3.7 Å from the plane", "such_places_per_nm2": 11.05, "r²SCAN": {"site_without_the_guest": {"neighbours": "12 Ir at a mean 2.72 Å", "Voronoi_volume_A3": 14.2}, "guest_off_that_site_A": 0.36, "guest_to_neighbours_A": {"Ir": [2.43, 2.43, 2.49, 2.5, 2.56, 2.77, 2.8, 2.94, 2.94, 2.99, 3.0, 3.0]}, "guest_Voronoi_volume_A3": 14.0, "largest_move_of_the_host_A": 0.08, "guest_Bader_charge_e": 0.14, "segregation_energy_eV": -0.25}}, {"form": "in place of Ir, 2.2 Å from the plane (the tightest site)", "such_places_per_nm2": 11.05, "r²SCAN": {"site_without_the_guest": {"neighbours": "12 Ir at a mean 2.71 Å", "Voronoi_volume_A3": 14.1}, "guest_off_that_site_A": 0.66, "guest_to_neighbours_A": {"Ir": [2.3, 2.3, 2.39, 2.39, 2.52, 2.82, 2.82]}, "guest_Voronoi_volume_A3": 14.0, "largest_move_of_the_host_A": 0.12, "guest_Bader_charge_e": 0.23, "segregation_energy_eV": -0.23}}], "lowest_form": {"segregation_energy_eV": {"r²SCAN": -1.37, "PBEsol": -1.23, "RPBE": -1.26}, "agreement": "The methods agree on the sign. In r²SCAN, PBEsol and RPBE the boundary binds the guest. They span 0.14 eV, or 10% of the largest."}, "cohesion": {"method": "The cell is parted at the weakest cut that was found for the clean boundary (others may be as weak) by 13 Å of vacuum, with a dipole correction, and relaxed. The change in the work of separation is the guest's energy on the faces less that in its lowest form at the boundary (Rice and Wang's measure), so a positive one strengthens it and a negative one embrittles it. This is ideal brittle parting, with no plasticity, and it matters only as far as the guest gathers there. r²SCAN relaxed 4 of the potential's forms on the faces.", "lab_check": "This sort passed its lab check, of the sign of a guest's effect on cohesion in metals. Most of those measurements are loose, and the size of the change is unchecked.", "with_the_guest_in_its_lowest_form_on_or_just_under_either_face": {"form": "added, 0.6 Å beyond the outermost plane of a face", "r²SCAN": {"guest_to_neighbours_A": {"Ir": [2.39, 2.39, 2.39, 2.39, 2.92]}, "largest_move_of_the_host_A": 0.07, "guest_Bader_charge_e": 0.07, "change_in_work_function_eV": 0.02, "segregation_energy_eV": -3.95}, "change_in_work_of_separation_eV_per_guest": {"r²SCAN": -2.58, "PBEsol": -2.57, "RPBE": -2.34}, "at_this_coverage": {"r²SCAN": {"J_m2": -0.57, "percent_of_the_clean_work": -11.5}}, "agreement": "The methods agree on the sign. In r²SCAN, PBEsol and RPBE it lowers the work of separation of the boundary. They span 0.24 eV, or 9% of the largest."}, "with_the_guest_left_where_that_cut_finds_it": {"form": "added, 0.6 Å beyond the outermost plane of a face", "r²SCAN": {"guest_to_neighbours_A": {"Ir": [2.39, 2.39, 2.39, 2.39, 2.91]}, "largest_move_of_the_host_A": 0.07, "guest_Bader_charge_e": 0.07, "change_in_work_function_eV": 0.02, "segregation_energy_eV": -3.95}, "change_in_work_of_separation_eV_per_guest": {"r²SCAN": -2.58, "PBEsol": -2.57, "RPBE": -2.34}, "at_this_coverage": {"r²SCAN": {"J_m2": -0.57, "percent_of_the_clean_work": -11.5}}, "agreement": "The methods agree on the sign. In r²SCAN, PBEsol and RPBE it lowers the work of this parting, which isn't the easiest. They span 0.24 eV, or 9% of the largest."}}, "structure": {"about": "The lowest form at the boundary, relaxed in r²SCAN, in Å, from the guest outwards. The boundary is normal to z.", "cell": [[5.438, 6.66, 0.0], [-5.438, 6.66, 0.0], [0.0, 0.0, 25.569]], "atoms": "P 0.00 0.00 0.00; Ir 0.00 0.86 2.02; Ir 1.44 -0.40 -1.65; Ir -1.44 -0.40 -1.65; Ir 1.43 -1.52 1.03; Ir -1.43 -1.52 1.03; Ir 1.39 1.96 -0.03; Ir -1.39 1.96 -0.03; Ir 0.00 -2.65 -0.93; Ir 0.00 1.88 -2.43; Ir -2.74 0.74 1.89; Ir 2.74 0.74 1.88; Ir 0.00 -1.51 3.38; Ir 2.75 -2.61 -0.94; Ir -2.75 -2.61 -0.94; Ir 0.00 -0.37 -4.00; Ir 2.73 1.85 -2.42; Ir -2.74 1.85 -2.42; Ir -1.38 3.00 2.52; Ir 1.38 3.00 2.52; Ir 0.00 4.10 -0.93; Ir -1.36 -2.59 -3.26; Ir 1.36 -2.59 -3.26; Ir -4.08 -0.36 -1.57; Ir 4.08 -0.36 -1.57; Ir 4.08 -1.44 1.02; Ir -4.08 -1.44 1.02; Ir -1.38 0.73 4.23; Ir 1.38 0.73 4.23; Ir -2.72 -1.49 3.35; Ir 2.72 -1.49 3.35; Ir -1.35 -3.71 2.52; Ir 1.35 -3.71 2.52; Ir -2.73 -0.37 -4.00; Ir 2.73 -0.37 -4.00; Ir -1.37 -4.77 -0.08; Ir 1.37 -4.77 -0.08; Ir -1.36 1.84 -4.77; Ir 1.36 1.84 -4.77; Ir -1.35 4.07 -3.26; Ir 1.36 4.07 -3.26; Ir 0.00 -4.84 -2.39; Ir 0.00 2.96 4.90; Ir -4.08 0.73 4.20; Ir 4.08 0.73 4.20; Ir -1.36 -1.49 5.72; Ir 1.37 -1.49 5.72; Ir 0.00 -3.71 4.90; Ir 0.00 5.18 3.34; Ir 0.00 -2.61 -5.59; Ir 0.00 -5.92 1.85; Ir -2.72 2.96 4.90; Ir 2.72 2.96 4.90; Ir -1.36 -0.37 -6.31; Ir 1.36 -0.37 -6.31; Ir 0.00 0.72 6.54; Ir -2.72 -2.61 -5.59; Ir 2.72 -2.61 -5.59; Ir 0.00 4.05 -5.60; Ir -1.36 -4.82 -4.77; Ir 1.36 -4.82 -4.77; Ir -2.73 0.72 6.54; Ir 2.73 0.72 6.54; Ir -4.08 -1.50 5.71; Ir 4.08 -1.50 5.71; Ir 0.00 1.84 -7.12; Ir 0.00 6.29 -3.97; Ir -4.09 -0.38 -6.32; Ir 4.09 -0.38 -6.32; Ir -2.72 1.84 -7.12; Ir 2.72 1.84 -7.12; Ir -1.36 2.95 7.24; Ir 1.36 2.96 7.24; Ir 0.00 -1.49 8.06; Ir -1.36 -3.71 7.24; Ir 1.36 -3.71 7.24; Ir -1.36 -2.61 -7.94; Ir 1.36 -2.61 -7.94; Ir 0.00 -4.82 -7.12; Ir -2.72 -1.49 8.06; Ir 2.72 -1.49 8.06; Ir 0.00 -0.40 -8.63; Ir 0.00 -5.94 6.53; Ir -1.36 0.72 8.88; Ir 1.36 0.72 8.88; Ir -1.36 4.05 -7.94; Ir 1.36 4.05 -7.94; Ir -2.72 -0.40 -8.63; Ir 2.72 -0.40 -8.63; Ir 0.00 5.16 8.06; Ir -1.35 1.83 -9.48; Ir 1.37 1.83 -9.48; Ir -4.08 0.72 8.88; Ir 4.08 0.72 8.89; Ir 0.00 2.93 9.57; Ir 0.00 -3.73 9.57; Ir -2.72 2.93 9.57; Ir 2.72 2.93 9.57; Ir -1.36 -1.50 10.42; Ir 1.36 -1.50 10.42; Ir 0.00 -2.63 -10.32; Ir 0.00 6.26 -8.64; Ir -1.35 -4.83 -9.49; Ir 1.37 -4.83 -9.49; Ir -2.72 -2.63 -10.32; Ir 2.72 -2.63 -10.32; Ir -1.36 -0.40 -10.94; Ir 1.36 -0.40 -10.94; Ir 0.00 4.03 -10.32; Ir 0.00 0.70 11.26; Ir -4.07 -1.50 10.42; Ir 4.08 -1.50 10.42; Ir -2.72 0.70 11.26; Ir 2.72 0.70 11.26; Ir -4.07 -0.40 -10.94; Ir 4.08 -0.40 -10.94; Ir 0.00 1.77 -11.78; Ir -2.72 1.77 -11.78; Ir 2.72 1.77 -11.78; Ir -1.36 2.93 11.88; Ir 1.36 2.93 11.88; Ir -1.36 -3.73 11.88; Ir 1.36 -3.73 11.88; Ir 0.00 -5.96 11.26; Ir 0.00 -4.89 -11.78; Ir 0.00 -1.56 12.71; Ir -2.71 -1.56 12.71; Ir 2.72 -1.56 12.71; Ir 0.00 5.10 12.71"}, "run_times": ["relaxations with the learned potential PET-MAD, which propose the guest's sites, 3 runs (108 to 128 atoms): 101 to 306 s each on 16 vCPUs (AMD EPYC).", "r²SCAN relaxation, 3 runs (108 to 109 atoms): 135 to 470 s each on 8 vCPUs (AMD EPYC).", "r²SCAN single point, with a search for lower electronic states, in the DFT code, 7 runs (108 to 129 atoms): 302 to 1,440 s each on 16 vCPUs (AMD EPYC, Intel Xeon).", "r²SCAN single point, with a search for lower electronic states, in the DFT code, 6 runs (108 to 129 atoms): 38 to 76 s each on one H200.", "PBEsol stresses of the perfect crystal, for its lattice, in the DFT code (1 atoms): 5 s on 16 vCPUs (AMD EPYC).", "PBEsol single point, with a search for lower electronic states, in the DFT code, 2 runs (108 atoms): 139 to 197 s each on 8 vCPUs (AMD EPYC).", "RPBE stresses of the perfect crystal, for its lattice, in the DFT code (1 atoms): 5 s on 16 vCPUs (AMD EPYC).", "RPBE single point, with a search for lower electronic states, in the DFT code, 2 runs (108 atoms): 145 to 190 s each on 8 vCPUs (AMD EPYC).", "r²SCAN relaxation, 6 runs (128 to 129 atoms): 14 to 18 s each on one H200.", "r²SCAN relaxation, 8 runs (128 to 129 atoms): 246 to 691 s each on 16 vCPUs (AMD EPYC, Intel Xeon).", "PBEsol single point, with a search for lower electronic states, in the DFT code, 5 runs (128 to 129 atoms): 19 to 28 s each on one H200.", "RPBE single point, with a search for lower electronic states, in the DFT code, 5 runs (128 to 129 atoms): 20 to 27 s each on one H200."]}